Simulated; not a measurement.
{"title": "H dissolved in hexagonal NbN, between its sites and at its vacancies", "series": ["H in conducting nitrides, at vacancies", "H in conducting nitrides, between the sites", "Light impurities in hexagonal NbN, at N vacancies", "Light impurities in hexagonal NbN, at Nb vacancies", "Light impurities in hexagonal NbN, between the sites"], "method": "Plane-wave PAW DFT in VASP 6.6.1, in a neutral periodic cell of the ideal crystal, of fixed size, with no spin–orbit coupling. The supercells have no spin, though PBEsol tested the guest's main structures for a moment. The learned potentials PET-OMat-S 1.0 and PET-MAD-S 1.6 proposed structures and shaped the optimiser's steps, and give none of the values. r²SCAN relaxed them with quicker settings: a coarse 2×2×2 k-mesh, a smearing of 0.2 eV, a cutoff of 400 eV, and softer PAW datasets, some with fewer semicore shells. Those also gave the guest's force constants, by central differences with the host held still. Its final energies are single points at 500 eV, with the recommended or harder datasets, on a 5×5×5 mesh in the coarse mesh's density (Harris's energy), extrapolated from a smearing of 0.1 eV to none. For those each structure was given any symmetry that it had within 0.1 Å, and stretched to those datasets' lattice, which was relaxed at 800 eV. r²SCAN+rVV10, PBEsol and RPBE gave single points at those structures on the coarse mesh, stretched to each one's own lattice (for r²SCAN+rVV10 only to first order, by the pressure), and take r²SCAN's correction for the mesh and its force constants. Each relaxed its own gases and elements.", "search": "Each potential relaxed the guest from starts all over the crystal and within 2.8 Å of each vacancy, and shook the lowest forms. Forms with a neighbour of another element in the vacancy, and the guest at that neighbour's site, were also sought. r²SCAN screened the unlike low ones by single points, and relaxed the likeliest. A lower form can be missed, and the guest meets no other defect or guest. Twenty random cases were searched again, harder and from another seed but with the same potentials. They gave no lower interstitial, and one trap that was 0.04 eV lower. ", "definitions": "A solution energy is that of putting one guest atom in the crystal, in the lowest form found, and is positive where that costs energy. It's static unless it has the zero-point energies, of the guest and the gas alone. At a vacancy the guest may take the empty site or lie beside it, and the removed atom joins its own pure element (N₂ gas; body-centred cubic Nb), so those energies are lower in a crystal that is poor in that element, and the sites are not for one equilibrium. A binding energy is that gained when an interstitial guest meets a vacancy that is already there. A solubility is the guests per host atom in equilibrium with 1 bar of each named gas, for an ideal gas and guests that don't meet. Above about −2 it only says how far the guest's activity must fall for the solution to be dilute, and any compound that the guest forms with the host would cap it. Values at a temperature count the guest's own harmonic vibrations and its equivalent places, but not the host's vibrations, expansion, melting or changes of phase, which can be worth a decade or two. A relaxation volume is the defect's swelling of the crystal at a fixed shape: the rise in the cell's pressure times its volume, over the bulk modulus for an even scaling of the perfect crystal. A free crystal's can differ much where the crystal is anisotropic or its atoms shift under pressure, and a small one even in sign. The strain energy is roughly what the even swelling would release, and hasn't been taken off.", "known_errors": "We found no sound measurement for this sort of guest and host, so these values are unchecked. In tests, a still finer mesh moved solution and binding energies by up to 0.07 eV (6%) in eight cases, harder datasets at 600 eV by up to 0.04 eV (1%) in six, and a self-consistent density moved five solution energies by up to 0.03 eV (1%). Seventeen metals' vacancies were within 3% of a second program's. The fine mesh's own correction can be 0.6 eV (20 to 60%), so the other methods, which borrow it, aren't wholly independent. The cell's size wasn't tested. Relaxation volumes come from the coarse mesh, and were up to 12% off for five interstitials, and probably about 20% for copper's vacancy, though one doubtful test gave 50%.", "host": {"name": "hexagonal NbN", "structure": "WC type", "space_group": "P-6m2 (187)", "r²SCAN lattice constants, Å": [2.952, 2.952, 2.875], "r²SCAN bulk modulus, under a uniform stretch with no relaxation, GPa": 333, "supercell": "128 sites, about 12 Å or more from their images", "formation energy, eV per atom": {"r²SCAN": -1.34, "r²SCAN+rVV10": -1.41, "PBEsol": -1.35, "RPBE": -0.97}, "r²SCAN mean Bader charges, e": {"Nb": 1.58, "N": -1.58}}, "forms": {"as an interstitial": {"solution energy, eV": {"from H₂ gas": {"static": {"r²SCAN": 0.63, "r²SCAN+rVV10": 0.6, "PBEsol": 0.65, "RPBE": 0.84}, "with zero-point energies": {"r²SCAN": 0.79, "r²SCAN+rVV10": 0.76, "PBEsol": 0.81, "RPBE": 1.0}}}, "agreement": "r²SCAN, r²SCAN+rVV10, PBEsol and RPBE put the static solution energy from H₂ gas from 0.60 to 0.84 eV, a spread of 38% of r²SCAN's value.", "log₁₀ of the solubility in this form": {"under H₂": {"100 °C": {"r²SCAN": -13.8, "r²SCAN+rVV10": -13.4, "PBEsol": -14.1, "RPBE": -16.6}, "400 °C": {"r²SCAN": -9.4, "r²SCAN+rVV10": -9.1, "PBEsol": -9.5, "RPBE": -10.9}, "800 °C": {"r²SCAN": -7.4, "r²SCAN+rVV10": -7.2, "PBEsol": -7.5, "RPBE": -8.3}}}, "r²SCAN's lowest form": {"form": "The guest lies 1.72 Å from the nearest site, which is one of Nb.", "guest's nearest atoms' distances, Å": {"Nb": [1.78, 1.78, 1.78], "N": [2.27, 2.27, 2.27, 2.27, 2.27, 2.27]}, "guest's Bader charge, e": -0.43, "guest's Bader volume, Å³": 3.3, "quanta of the guest's vibrations, meV": [87, 249, 249], "relaxation volume, Å³": 2.6, "strain energy of the fixed cell, eV": 0.01, "atoms around the guest (x y z from it, Å)": "Nb -1.54 -0.89 0.00; Nb 1.54 -0.89 0.00; Nb 0.00 1.78 0.00; N -1.51 0.87 1.46; N -1.51 0.87 -1.46; N 1.51 0.87 1.46; N 1.51 0.87 -1.46; N 0.00 -1.74 1.46; N 0.00 -1.74 -1.46; Nb -1.49 -0.86 2.90; Nb -1.49 -0.86 -2.90; Nb 1.49 -0.86 2.90; Nb 1.49 -0.86 -2.90; Nb 0.00 1.72 2.90; Nb 0.00 1.72 -2.90; Nb -2.98 1.72 0.00; Nb 2.98 1.72 0.00; Nb 0.00 -3.44 0.00"}}, "at the N vacancy": {"lone vacancy's formation energy, eV": {"r²SCAN": 4.63, "r²SCAN+rVV10": 4.84, "PBEsol": 4.67, "RPBE": 3.76}, "solution energy, with the making of the vacancy, eV": {"from H₂ gas": {"static": {"r²SCAN": 4.79, "r²SCAN+rVV10": 4.95, "PBEsol": 4.63, "RPBE": 4.07}, "with zero-point energies": {"r²SCAN": 4.79, "r²SCAN+rVV10": 4.95, "PBEsol": 4.63, "RPBE": 4.07}}}, "binding energy, eV": {"static": {"r²SCAN": 0.47, "r²SCAN+rVV10": 0.5, "PBEsol": 0.7, "RPBE": 0.53}, "with zero-point energies": {"r²SCAN": 0.63, "r²SCAN+rVV10": 0.66, "PBEsol": 0.85, "RPBE": 0.69}}, "agreement": "r²SCAN, r²SCAN+rVV10, PBEsol and RPBE put the static binding energy from 0.47 to 0.70 eV, a spread of 49% of r²SCAN's value.", "log₁₀ of the vacancies per host atom that would trap half of the guests": {"100 °C": {"r²SCAN": -8.9, "r²SCAN+rVV10": -9.2, "PBEsol": -11.9, "RPBE": -9.7}, "400 °C": {"r²SCAN": -5.2, "r²SCAN+rVV10": -5.4, "PBEsol": -6.9, "RPBE": -5.7}, "800 °C": {"r²SCAN": -3.6, "r²SCAN+rVV10": -3.7, "PBEsol": -4.7, "RPBE": -3.9}}, "in r²SCAN": {"form": "The guest is on a site of N, 0.0 Å from its centre.", "guest's nearest atoms' distances, Å": {"Nb": [2.27, 2.27, 2.27, 2.27, 2.27, 2.27], "N": [2.91, 2.91]}, "guest's Bader charge, e": -0.6, "guest's Bader volume, Å³": 5.7, "quanta of the guest's vibrations, meV": [83, 83, 103], "relaxation volume, Å³": 0.8, "strain energy of the fixed cell, eV": 0.0, "atoms around the guest (x y z from it, Å)": "Nb 0.00 -1.73 -1.47; Nb 0.00 -1.73 1.47; Nb -1.50 0.87 -1.47; Nb -1.50 0.87 1.47; Nb 1.50 0.87 -1.47; Nb 1.50 0.87 1.47; N 0.00 0.00 2.91; N 0.00 0.00 -2.91; N 2.97 0.00 0.00; N -2.97 0.00 0.00; N -1.48 2.57 0.00; N 1.48 2.57 0.00; N 1.48 -2.57 0.00; N -1.48 -2.57 0.00"}}, "at the Nb vacancy": {"lone vacancy's formation energy, eV": {"r²SCAN": 3.68, "r²SCAN+rVV10": 3.89, "PBEsol": 3.69, "RPBE": 3.07}, "solution energy, with the making of the vacancy, eV": {"from H₂ gas": {"static": {"r²SCAN": 3.65, "r²SCAN+rVV10": 3.82, "PBEsol": 3.58, "RPBE": 3.24}, "with zero-point energies": {"r²SCAN": 3.77, "r²SCAN+rVV10": 3.93, "PBEsol": 3.7, "RPBE": 3.36}}}, "binding energy, eV": {"static": {"r²SCAN": 0.66, "r²SCAN+rVV10": 0.68, "PBEsol": 0.76, "RPBE": 0.67}, "with zero-point energies": {"r²SCAN": 0.7, "r²SCAN+rVV10": 0.72, "PBEsol": 0.8, "RPBE": 0.71}}, "agreement": "r²SCAN, r²SCAN+rVV10, PBEsol and RPBE put the static binding energy from 0.66 to 0.76 eV, a spread of 15% of r²SCAN's value.", "log₁₀ of the vacancies per host atom that would trap half of the guests": {"100 °C": {"r²SCAN": -10.2, "r²SCAN+rVV10": -10.5, "PBEsol": -11.6, "RPBE": -10.3}, "400 °C": {"r²SCAN": -6.0, "r²SCAN+rVV10": -6.1, "PBEsol": -6.8, "RPBE": -6.1}, "800 °C": {"r²SCAN": -4.0, "r²SCAN+rVV10": -4.1, "PBEsol": -4.5, "RPBE": -4.1}}, "in r²SCAN": {"form": "The guest lies 1.48 Å from the nearest site, which is one of Nb. Site with no atom of its own within 0.7 Å: Nb (1.5 Å from the guest).", "guest's nearest atoms' distances, Å": {"Nb": [1.83, 1.83], "N": [2.26, 2.26, 2.26, 2.26]}, "guest's Bader charge, e": -0.34, "guest's Bader volume, Å³": 4.6, "quanta of the guest's vibrations, meV": [112, 181, 213], "relaxation volume, Å³": -3.4, "strain energy of the fixed cell, eV": 0.01, "atoms around the guest (x y z from it, Å)": "Nb -1.67 -0.75 0.00; Nb -0.19 1.82 0.00; N 1.29 1.08 1.52; N 1.29 1.08 -1.52; N -0.29 -1.65 1.52; N -0.29 -1.65 -1.52; N -1.70 0.98 1.46; N -1.70 0.98 -1.46; Nb 1.29 -0.75 2.77; Nb 1.29 -0.75 -2.77; Nb 2.71 1.82 0.00; Nb -0.22 -3.26 0.00; Nb -1.69 -0.76 2.90; Nb -1.69 -0.76 -2.90; Nb -0.19 1.84 2.90; Nb -0.19 1.84 -2.90"}}}, "run_times": ["a perfect crystal, relaxed in r²SCAN in VASP, 3 runs (1 to 2 atoms): 56 to 270 s each on 32 vCPUs (AMD EPYC).", "a perfect crystal, relaxed in PBEsol in VASP, 2 runs (1 to 2 atoms): 43 to 106 s each on 32 vCPUs (AMD EPYC).", "a perfect crystal, relaxed in RPBE in VASP, 2 runs (1 to 2 atoms): 41 to 94 s each on 32 vCPUs (AMD EPYC).", "a perfect crystal, relaxed in r²SCAN+rVV10 in VASP, 2 runs (1 to 2 atoms): 102 to 156 s each on 32 vCPUs (AMD EPYC).", "a reference gas, relaxed in r²SCAN in VASP, with its vibrations, 2 runs (2 atoms): 197 to 351 s each on 16 vCPUs (AMD EPYC).", "a reference gas, relaxed in PBEsol in VASP, with its vibrations, 2 runs (2 atoms): 131 to 195 s each on 16 vCPUs (AMD EPYC).", "a reference gas, relaxed in RPBE in VASP, with its vibrations, 2 runs (2 atoms): 90 to 185 s each on 16 vCPUs (AMD EPYC).", "a reference gas, relaxed in r²SCAN+rVV10 in VASP, with its vibrations, 2 runs (2 atoms): 550 to 1,448 s each on 16 vCPUs (AMD EPYC).", "single points in r²SCAN and r²SCAN+rVV10 in VASP, with Bader charges by critic2, and r²SCAN's levels on the fine mesh, 9 runs (127 to 129 atoms): 3,062 to 8,465 s each on 32 vCPUs (AMD EPYC, Intel Xeon).", "a PBEsol single point in VASP, on the coarse mesh, 9 runs (127 to 129 atoms): 861 to 1,380 s each on 16 vCPUs (AMD EPYC, Intel Xeon).", "a RPBE single point in VASP, on the coarse mesh, 9 runs (127 to 129 atoms): 884 to 2,000 s each on 16 vCPUs (AMD EPYC, Intel Xeon).", "a search for forms and paths with the learned potential PET-OMat-S 1.0, which only proposes structures (129 atoms): 369 s on 8 vCPUs (Intel Xeon).", "a search for forms and paths with the learned potential PET-MAD-S 1.6, which only proposes structures (129 atoms): 899 s on 8 vCPUs (Intel Xeon).", "the choice of the next runs, with any further paths from the learned potential PET-OMat-S 1.0, 7 runs: 1 to 2 s each on 4 vCPUs (AMD EPYC, Intel Xeon).", "a r²SCAN single point in VASP, to screen a proposed structure, 18 runs (128 to 129 atoms): 666 to 1,540 s each on 16 vCPUs (AMD EPYC, Intel Xeon).", "a r²SCAN relaxation in VASP, with the guest's force constants, 5 runs (128 to 129 atoms): 2,421 to 10,631 s each on 32 vCPUs (AMD EPYC, Intel Xeon).", "a r²SCAN search for a saddle in VASP, with the guest's force constants and a descent to its ends, 7 runs (129 atoms): 2,400 to 6,906 s each on 32 vCPUs (AMD EPYC, Intel Xeon).", "a r²SCAN search for a saddle in VASP, from an elastic band, with the guest's force constants and a descent to its ends (129 atoms): 4,216 s on 32 vCPUs (AMD EPYC).", "PBEsol single points in VASP, with and without spin, 4 runs (128 to 129 atoms): 1,913 to 3,388 s each on 16 vCPUs (AMD EPYC, Intel Xeon).", "a search for single sites' forms with the learned potential PET-MAD-S 1.6, which only proposes structures, 2 runs (127 atoms): 447 to 590 s each on 4 vCPUs (AMD EPYC, Intel Xeon).", "a search for single sites' forms with the learned potential PET-OMat-S 1.0, which only proposes structures, 2 runs (127 atoms): 361 to 445 s each on 4 vCPUs (AMD EPYC).", "a r²SCAN relaxation in VASP, 2 runs (127 atoms): 1,108 to 2,052 s each on 32 vCPUs (AMD EPYC).", "a search for the guest's forms at a vacancy with the learned potential PET-OMat-S 1.0, which only proposes structures, 4 runs (128 atoms): 110 to 147 s each on 8 vCPUs (AMD EPYC, Intel Xeon).", "a search for the guest's forms at a vacancy with the learned potential PET-MAD-S 1.6, which only proposes structures, 2 runs (128 atoms): 148 to 157 s each on 8 vCPUs (Intel Xeon)."]}